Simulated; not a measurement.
{"property": "segregation of a dopant, solute or vacancy to a planar fault", "host": "GaSb", "host_structure": "zinc-blende", "fault": "intrinsic stacking fault on (1 1 1)", "guest": "interstitial Cu, at a charge of +1", "series": ["Interstitials at the intrinsic stacking fault on (1 1 1) in zinc-blende GaSb"], "definition": "A segregation energy is that of the cell with the guest at a site, less that with it at the reference, 12.4 Å from the fault's middle. A negative one means that the fault binds the guest. The cell has a uniform background of opposite charge, and no free carriers. The record is for this charge alone, which needn't be the stable one. The fault is polar: in r²SCAN an electron's potential energy steps by −0.018 eV across it, as the height rises towards the cation face. So a positive guest lies 0.018 eV higher anywhere above the fault, until free carriers screen the step. Its energies are shifted to count from the crystal on the other side, with the repeated cell's own field taken out. Every method takes r²SCAN's step, so they agree more than they otherwise would.", "method": "r²SCAN, with plane waves and PAW, in a fixed periodic cell of 192 sites, in which the faults lie 28 Å apart and the guest 15.0 Å from its images. The learned potential PET-MAD, which knows no charge, relaxed 24 starts, in the empty spheres and bonds near the fault and far from it. r²SCAN relaxed every atom from 20 starts, among them the potential's lowest forms, shaken and without symmetry. The plane waves faded out smoothly about a cutoff of 450 eV, with Gaussian smearing of 0.01 eV, and energies are taken to zero width. The k-mesh was 2×2×1, shifted off Γ. The DFT code's search for lower electronic states ran on each final structure, and included magnetic ones. HSE06 and PBEsol repeated the main sites as single points on r²SCAN's structures, at 360 and 360 eV. The structures were scaled by 0.997 for PBEsol, which brings the pure host to that functional's own volume. There is no spin–orbit coupling, and no vibration or temperature. Neighbours are listed out to 3.24 Å, or to 1.22 times the nearest one's distance if that is more.", "known_errors": "No segregation energy has been checked against a measurement. Wider or longer cells moved ten guests' energies by 0.003 eV (3%) on average, and at most by 0.019. A search with about three times the starts, and harder shakes, changed one of 32 cases drawn at random by over 0.01 eV: an interstitial H, by 0.08. None of those guests had a lone pair.", "segregation_energy_on_the_lowest_site_found_in_the_fault's_own_layers_eV": {"r2SCAN": -0.094, "HSE06": -0.066, "PBEsol": -0.092}, "agreement": "The methods agree on the sign. They span 0.028, or 33% of their mean size.", "sites": [{"height_ang": 0.05, "segregation_energy_eV": {"r2SCAN": -0.094, "HSE06": -0.066, "PBEsol": -0.092}, "r2SCAN": {"neighbours_ang": "3 Ga at 2.586, 3 Sb at 2.635", "bader_charge_e": 0.08, "gap_on_a_mesh_that_misses_the_band_edges_eV": 0.94}}, {"height_ang": 1.8, "segregation_energy_eV": {"r2SCAN": -0.06}, "r2SCAN": {"neighbours_ang": "1 Ga at 2.488, 1 Sb at 2.568, 2 Ga at 2.613, 2 Sb at 2.638", "bader_charge_e": 0.06, "gap_on_a_mesh_that_misses_the_band_edges_eV": 0.98}}, {"height_ang": -3.49, "segregation_energy_eV": {"r2SCAN": -0.032}, "r2SCAN": {"neighbours_ang": "3 Ga at 2.585, 3 Sb at 2.637", "bader_charge_e": 0.1, "gap_on_a_mesh_that_misses_the_band_edges_eV": 0.94}}, {"height_ang": 3.61, "segregation_energy_eV": {"r2SCAN": -0.033}, "r2SCAN": {"neighbours_ang": "3 Ga at 2.587, 3 Sb at 2.636", "bader_charge_e": 0.09, "gap_on_a_mesh_that_misses_the_band_edges_eV": 0.95}}, {"height_ang": -5.34, "segregation_energy_eV": {"r2SCAN": -0.012}, "r2SCAN": {"neighbours_ang": "3 Ga at 2.591, 2 Sb at 2.634, 1 Sb at 2.638", "bader_charge_e": 0.1, "gap_on_a_mesh_that_misses_the_band_edges_eV": 1.0}}, {"height_ang": 12.39, "role": "the reference", "stands_at_eV": 0.018, "r2SCAN": {"neighbours_ang": "3 Ga at 2.588, 3 Sb at 2.639", "bader_charge_e": 0.1, "gap_on_a_mesh_that_misses_the_band_edges_eV": 0.95}}], "clean_fault_r2SCAN": {"energy_mJ_per_m2": 48.8, "expansion_along_the_normal_ang": 0.031, "volume_for_each_site_ang3": 28.86}, "perfect_crystal_r2SCAN": {"space_group": "F-43m (216)", "unstrained_cell_to_which_the_indices_refer": {"a_ang": 6.132, "b_ang": 6.132, "c_ang": 6.132, "alpha": 90.0, "beta": 90.0, "gamma": 90.0}, "bulk_modulus_at_fixed_shape_and_sites_GPa": 54, "unstrained_gap_eV": 0.42}, "structures_r2SCAN": {"about": "The atoms are those nearest the guest, in Å from it, with z along the fault's normal.", "cell_ang": [[13.009, -7.511, 0.0], [0.0, 15.021, 0.0], [0.0, 0.0, 28.356]], "at_a_height_of_0.05_ang": ["Cu 0.000 0.000 0.000", "Ga -2.209 -1.275 0.421", "Ga -0.002 2.552 0.421", "Ga 2.209 -1.278 0.421", "Sb 2.234 1.290 -0.533", "Sb -2.235 1.292 -0.533", "Sb 0.001 -2.581 -0.533", "Sb -2.172 -1.254 3.084", "Sb 0.002 2.512 3.084", "Sb 2.176 -1.255 3.084", "Ga -2.170 1.254 -3.211", "Ga 0.002 -2.506 -3.212", "Ga 2.172 1.254 -3.212", "Ga -2.161 1.251 3.972", "Ga 0.002 -2.497 3.972", "Ga 2.166 1.250 3.971", "Sb -2.170 -1.253 -4.071", "Sb 0.001 2.507 -4.072", "Sb 2.172 -1.253 -4.071"], "at_the_reference": ["Cu 0.000 0.000 0.000", "Ga -1.161 1.888 -1.336", "Ga 1.053 0.608 2.284", "Ga 1.055 -1.949 -1.335", "Sb 1.047 -1.978 1.397", "Sb -1.189 1.896 1.397", "Sb -1.188 -0.686 -2.255", "Ga 3.193 1.843 -1.306", "Sb 3.205 1.850 1.351", "Sb 1.033 3.106 -2.200", "Sb 3.206 -0.658 -2.200", "Sb -3.309 -1.910 1.352", "Ga -3.343 -1.930 -1.298", "Ga -3.343 0.580 2.257", "Ga -1.169 -3.185 2.257"]}, "run_times": ["r²SCAN relaxation of the perfect crystal, in the DFT code (2 atoms): 9 s on 8 vCPUs (AMD EPYC).", "r²SCAN relaxation of a fault, with single points of it and of the perfect crystal, in the DFT code, 2 runs (16 to 28 atoms): 70 to 165 s each on 16 vCPUs (AMD EPYC).", "a search of a guest's sites and forms on the learned potential PET-MAD (192 atoms): 147 s on 16 vCPUs (Intel Xeon).", "r²SCAN runs of the wide cell without a guest, in the DFT code, 2 runs (192 atoms): 59 to 234 s each on 16 vCPUs (AMD EPYC).", "r²SCAN relaxation and single point of a guest at one site, in the DFT code, 14 runs (193 atoms): 631 to 2,016 s each on 16 vCPUs (AMD EPYC, Intel Xeon).", "r²SCAN relaxation and single point of a guest at one site, in the DFT code, 5 runs (193 atoms): 30 to 35 s each on one H100.", "r²SCAN relaxation and single point of a guest at one site, in the DFT code (193 atoms): 878 s on 32 vCPUs (Intel Xeon).", "HSE06 single points on r²SCAN's structures, in the DFT code (193 atoms): 75 s on one H100.", "PBEsol search for the perfect crystal's volume, in the DFT code (2 atoms): 5 s on 8 vCPUs (AMD EPYC).", "PBEsol single points on r²SCAN's structures, in the DFT code, 2 runs (193 atoms): 590 to 640 s each on 16 vCPUs (Intel Xeon)."]}